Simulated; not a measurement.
{"property": "segregation of a dopant, solute or vacancy to a planar fault", "host": "RuAl", "host_structure": "B2", "fault": "antiphase boundary on (1 1 0), with a shift of 1/2[1 -1 1]", "guest": "V on a site of Ru", "series": ["Guests on sites of Ru at the antiphase boundary on (1 1 0), with a shift of 1/2[1 -1 1] in B2 RuAl"], "definition": "A segregation energy is that of the cell with the guest at a site, less that with it at the reference, 11.6 Å from the fault's middle. A negative one means that the fault binds the guest. As the clean fault relaxed, its two sides moved 0.6 Å sideways from the ideal structure's.", "method": "r²SCAN, with plane waves and PAW, in a fixed periodic cell of 132 sites, in which the faults lie 23 Å apart and the guest 8.4 Å from its images. The learned potential PET-MAD, which knows no charge, relaxed 15 starts, with the guest or its neighbours pushed off each site. r²SCAN relaxed every atom, from each ideal site, keeping each start's symmetry. The plane waves faded out smoothly about a cutoff of 450 eV, with Gaussian smearing of 0.2 eV, and energies are taken to zero width. It was relaxed on 3×3×1 k-points, and its energy is on 9×8×2. The DFT code's search for lower electronic states ran on each final structure, on the coarser mesh, and included magnetic ones. PBEsol and RPBE repeated the main sites as single points on r²SCAN's structures, at 360 and 360 eV. The structures were scaled by 0.998 for PBEsol and 1.013 for RPBE, which brings the pure host to that functional's own volume. There is no spin–orbit coupling, and no vibration or temperature. Neighbours are listed out to 3.15 Å, or to 1.22 times the nearest one's distance if that is more. As the guest left the centre of a far site, it was also pushed that way at each site where it had stayed at the centre, and relaxed again. The ideal sites, and any forms of the potential's, were relaxed both from a moment of 2 μB on the guest and from none.", "known_errors": "These segregation energies haven't been checked against measurements. Wider or longer cells, or denser k-meshes, moved the energies of ten substitutional solutes in nonmagnetic elemental metals by 0.005 eV (5%) on average, and at most by 0.02. Larger cells weren't tried in compounds. A search with three times the starts and no symmetry changed one of 13 cases drawn at random, none of them an interstitial, by over 0.01 eV. That was Ni in TiN, by 0.06, which can leave its site in several directions. A metal's expansion is an estimate, corrected by the finer mesh's stress and a guessed stiffness, and can differ by 0.05 Å from its relaxed structure's.", "doubts": ["Some of these results are doubtful; see the notes after them."], "segregation_energy_on_the_site_nearest_the_fault's_middle_eV": {"r2SCAN": -0.173, "PBEsol": -0.232, "RPBE": -0.175}, "agreement": "The methods agree on the sign. They span 0.059, or 31% of their mean size.", "sites": [{"height_ang": -0.97, "segregation_energy_eV": {"r2SCAN": -0.173, "PBEsol": -0.232, "RPBE": -0.175}, "r2SCAN": {"without_the_guest": {"neighbours_ang": "2 Al at 2.578, 2 Al at 2.598, 2 Ru at 2.627, 2 Al at 2.670, 1 Al at 2.761, 2 Ru at 2.983, 1 Ru at 3.026, 1 Ru at 3.058"}, "neighbours_ang": "2 Ru at 2.495, 2 Al at 2.632, 2 Al at 2.714, 2 Al at 2.776, 1 Al at 2.791, 1 Ru at 2.956, 1 Ru at 2.971, 1 Ru at 2.984, 1 Ru at 3.152", "move_off_the_site_ang": 0.14, "moment_muB": 1.15, "segregation_on_the_coarser_mesh_eV": -0.149}}, {"height_ang": -3.16, "segregation_energy_eV": {"r2SCAN": 0.188, "PBEsol": 0.144, "RPBE": 0.152}, "r2SCAN": {"without_the_guest": {"neighbours_ang": "2 Al at 2.525, 4 Al at 2.583, 2 Al at 2.588, 3 Ru at 2.983, 1 Ru at 2.998, 1 Ru at 3.026, 1 Ru at 3.058"}, "neighbours_ang": "1 Ru at 2.489, 1 Ru at 2.538, 2 Al at 2.596, 1 Al at 2.705, 1 Al at 2.710, 1 Al at 2.723, 1 Al at 2.728, 2 Al at 2.798, 1 Ru at 2.899, 1 Ru at 2.916", "move_off_the_site_ang": 0.31, "segregation_on_the_coarser_mesh_eV": 0.192}}, {"height_ang": -5.28, "segregation_energy_eV": {"r2SCAN": -0.038}, "r2SCAN": {"without_the_guest": {"neighbours_ang": "2 Al at 2.574, 4 Al at 2.580, 2 Al at 2.585, 3 Ru at 2.982, 2 Ru at 2.986, 1 Ru at 2.998"}, "neighbours_ang": "1 Ru at 2.585, 1 Ru at 2.618, 1 Al at 2.623, 1 Al at 2.633, 1 Al at 2.709, 2 Al at 2.717, 1 Al at 2.726, 1 Al at 2.798, 1 Al at 2.807, 1 Ru at 2.837, 1 Ru at 2.893, 1 Ru at 3.083, 1 Ru at 3.091", "move_off_the_site_ang": 0.22, "segregation_on_the_coarser_mesh_eV": -0.015}}, {"height_ang": -9.5, "segregation_energy_eV": {"r2SCAN": -0.02}, "r2SCAN": {"without_the_guest": {"neighbours_ang": "8 Al at 2.584, 5 Ru at 2.982, 1 Ru at 2.985"}, "neighbours_ang": "1 Ru at 2.536, 1 Al at 2.602, 1 Ru at 2.616, 1 Al at 2.646, 1 Al at 2.696, 2 Al at 2.719, 1 Al at 2.758, 1 Ru at 2.781, 1 Al at 2.798, 1 Al at 2.824, 1 Ru at 2.979, 1 Ru at 3.073, 1 Ru at 3.102", "move_off_the_site_ang": 0.23, "segregation_on_the_coarser_mesh_eV": -0.027}}, {"height_ang": -11.61, "role": "the reference", "stands_at_eV": 0.0, "r2SCAN": {"without_the_guest": {"neighbours_ang": "8 Al at 2.583, 6 Ru at 2.983"}, "neighbours_ang": "1 Ru at 2.565, 1 Ru at 2.571, 2 Al at 2.620, 3 Al at 2.721, 1 Al at 2.725, 2 Al at 2.808, 1 Ru at 2.865, 1 Ru at 2.872, 1 Ru at 3.112, 1 Ru at 3.119", "move_off_the_site_ang": 0.25}}], "relaxation_volume_at_the_reference_from_the_cell's_pressure_r2SCAN_ang3": 3.0, "clean_fault_r2SCAN": {"energy_mJ_per_m2": 610, "expansion_along_the_normal_ang": 0.17, "volume_for_each_site_ang3": 13.37}, "perfect_crystal_r2SCAN": {"space_group": "Pm-3m (221)", "unstrained_cell_to_which_the_indices_refer": {"a_ang": 2.983, "b_ang": 2.983, "c_ang": 2.983, "alpha": 90.0, "beta": 90.0, "gamma": 90.0}, "bulk_modulus_at_fixed_shape_and_sites_GPa": 220}, "structures_r2SCAN": {"about": "The atoms are those nearest the guest, in Å from it, with z along the fault's normal.", "cell_ang": [[0.0, 8.438, 0.0], [-8.95, 0.0, 0.0], [-1.492, 0.559, 23.374]], "at_a_height_of_-0.97_ang": ["V 0.000 0.000 0.000", "Ru -1.479 0.410 1.966", "Ru 1.478 0.412 1.968", "Al -1.555 2.110 -0.225", "Al 1.564 2.107 -0.224", "Al -1.526 -2.226 -0.262", "Al 1.538 -2.223 -0.262", "Al -1.501 -0.117 -2.329", "Al 1.511 -0.117 -2.328", "Al 0.000 -1.721 2.197", "Ru 0.004 1.970 -2.204", "Ru -2.966 -0.098 -0.146", "Ru 2.979 -0.097 -0.143", "Ru 0.004 -2.207 -2.250", "Al -0.001 2.512 2.137", "Al 2.982 -1.692 2.153", "Al -2.986 -1.692 2.153", "Ru 0.007 4.144 -0.096", "Al -0.001 0.440 4.195", "Ru -2.981 1.998 -2.295", "Ru 2.988 2.000 -2.295", "Ru -2.981 -2.228 -2.309", "Ru 2.991 -2.228 -2.308", "Ru 0.006 -0.108 -4.397", "Al 2.991 2.528 2.162", "Al -2.994 2.528 2.162", "Ru 1.492 -3.796 2.007", "Ru -1.493 -3.795 2.008", "Ru 1.497 -1.669 4.199", "Ru -1.497 -1.670 4.199"], "at_the_reference": ["V 0.000 0.000 0.000", "Ru 0.005 1.697 1.923", "Ru -0.001 1.705 -1.924", "Al -1.650 2.035 0.000", "Al 1.654 2.033 -0.001", "Al -1.562 -0.295 2.207", "Al 1.567 -0.289 -2.205", "Al -1.565 -0.290 -2.208", "Al 1.569 -0.295 2.208", "Al -1.491 -2.380 0.000", "Al 1.495 -2.379 0.000", "Ru -2.857 -0.223 -0.001", "Ru 2.864 -0.223 0.002", "Ru 0.000 -2.318 -2.076", "Ru 0.005 -2.325 2.078", "Ru 0.002 3.972 0.001", "Ru -2.981 1.852 2.122", "Ru 2.990 1.851 2.123", "Ru -2.986 1.858 -2.123", "Ru 2.987 1.858 -2.123", "Ru 0.000 -0.249 -4.219", "Ru 0.005 -0.252 4.220", "Ru 2.989 -2.370 -2.109", "Ru -2.990 -2.368 -2.109", "Ru -2.986 -2.376 2.109", "Ru 2.995 -2.375 2.109", "Al -1.479 3.961 2.104", "Al 1.487 3.961 2.103", "Al 1.483 3.964 -2.102", "Al -1.483 3.966 -2.102"]}, "notes_on_the_results": {"doubts": ["The guest's moment differs by over 1 μB between sites, so their energies are of unlike magnetic states.", "In PBEsol the largest moments at the main sites are 0, 0 and 0 μB, unlike r²SCAN's, so its energies are of another magnetic state."]}, "run_times": ["r²SCAN relaxation of the perfect crystal, in the DFT code (2 atoms): 15 s on 8 vCPUs (AMD EPYC).", "a search of a boundary's structures on the learned potential PET-MAD (22 atoms): 35 s on 16 vCPUs (Intel Xeon).", "r²SCAN relaxation of a fault, with single points of it and of the perfect crystal, in the DFT code (22 atoms): 581 s on 16 vCPUs (AMD EPYC).", "a search of a guest's sites and forms on the learned potential PET-MAD (132 atoms): 61 s on 16 vCPUs (Intel Xeon).", "r²SCAN runs of the wide cell without a guest, in the DFT code, 2 runs (132 atoms): 241 to 456 s each on 16 vCPUs (AMD EPYC).", "r²SCAN relaxation and single point of a guest at one site, in the DFT code, 5 runs (132 atoms): 1,232 to 6,015 s each on 32 vCPUs (AMD EPYC, Intel Xeon, Intel Xeon 6975P-C).", "r²SCAN relaxation and single point of a guest at one site, in the DFT code, 6 runs (132 atoms): 1,390 to 2,493 s each on 16 vCPUs (AMD EPYC, Intel Xeon, Intel Xeon 6975P-C).", "PBEsol search for the perfect crystal's volume, in the DFT code (2 atoms): 6 s on 8 vCPUs (AMD EPYC).", "PBEsol single points on r²SCAN's structures, in the DFT code, 2 runs (132 atoms): 628 to 754 s each on 16 vCPUs (AMD EPYC 9755, Intel Xeon 6975P-C).", "PBEsol single points on r²SCAN's structures, in the DFT code (132 atoms): 697 s on 32 vCPUs (AMD EPYC).", "RPBE search for the perfect crystal's volume, in the DFT code (2 atoms): 9 s on 8 vCPUs (AMD EPYC).", "RPBE single points on r²SCAN's structures, in the DFT code, 2 runs (132 atoms): 677 to 739 s each on 16 vCPUs (Intel Xeon 6975P-C).", "RPBE single points on r²SCAN's structures, in the DFT code (132 atoms): 416 s on 32 vCPUs (AMD EPYC)."]}